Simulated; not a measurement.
{"material": "amorphous Si₆₅Sr₁₈Mg₁₇ oxynitride with 10% N", "family": "silicate, aluminate and oxynitride glasses", "design": {"Al": 0, "Mg": 17, "Sr": 18, "La": 0, "Y": 0, "Sc": 0, "Ta": 0, "Ti": 0, "nitrogen": 10}, "nominal_atomic_percent": {"Si": 25.28, "Sr": 7.0, "Mg": 6.61, "O": 55.0, "N": 6.11}, "method": "One small cell of this glass, which a learned potential quenched from the melt. r²SCAN in the DFT code relaxed the atoms without spin, in a cell whose volume the potential had set, and HSE06 was run on the result. A gap lies between a cell's highest filled and lowest empty levels at Γ, so tail and defect states count. The formation energy is from the elements' crystals and O₂ and N₂ molecules, with no correction. The quench is many orders of magnitude faster than any real melt's, and the glass has no hydrogen or pores, so a deposited film may be denser or lighter. This composition may crystallise, unmix or lose nitrogen when it is really melted.", "check_against_measurements": "None of these values has been checked against measurements.", "atoms_in_the_cell": {"Mg": 6, "N": 6, "O": 44, "Si": 21, "Sr": 5}, "shows_crystalline_order": false, "formation_energy_ev_per_atom": -2.754, "r2scan_gap_ev": 3.893, "hse06_gap_ev": 4.918, "relaxation": {"converged": true, "steps": 7, "energy_change_ev": -0.128, "largest_force_left_ev_per_angstrom": 0.054}, "structure_from_the_learned_potential": {"cubic_cell_side_angstrom": 10.402, "positions_angstrom": {"Mg": [[8.54, 5.309, 2.815], [1.343, 9.903, 7.627], [9.001, 8.275, 7.945], [0.586, 0.404, 2.961], [4.278, 0.967, 6.337], [7.487, 10.028, 5.484]], "N": [[3.247, 4.236, 8.758], [3.245, 8.837, 10.204], [0.107, 3.17, 6.279], [4.827, 0.826, 9.8], [3.405, 9.919, 7.64], [5.1, 2.488, 7.446]], "O": [[8.648, 8.48, 5.887], [9.994, 5.582, 1.315], [6.726, 9.843, 3.658], [7.294, 0.307, 0.644], [0.951, 5.698, 9.452], [1.877, 0.674, 9.527], [6.696, 4.575, 3.422], [0.582, 7.549, 4.988], [1.035, 1.788, 1.513], [8.048, 4.282, 6.775], [9.648, 1.036, 10.124], [9.698, 9.524, 3.609], [2.196, 6.216, 6.562], [5.751, 9.89, 6.452], [9.486, 4.657, 4.388], [10.302, 0.554, 7.156], [7.234, 5.697, 1.187], [5.359, 8.22, 8.595], [2.905, 7.352, 2.033], [8.842, 7.113, 3.515], [0.593, 8.14, 7.594], [7.304, 1.957, 9.113], [3.462, 6.416, 4.295], [0.842, 1.368, 4.795], [2.768, 2.639, 6.403], [4.789, 4.489, 1.569], [0.757, 7.869, 0.625], [4.229, 8.964, 3.719], [4.361, 4.825, 6.286], [9.055, 7.01, 9.612], [5.672, 8.737, 0.647], [8.108, 9.749, 8.739], [4.972, 0.487, 2.012], [4.584, 6.278, 10.15], [4.463, 7.552, 6.352], [4.664, 1.167, 4.423], [2.061, 3.667, 4.093], [5.532, 3.645, 9.817], [2.644, 4.369, 0.652], [1.948, 9.799, 2.062], [8.422, 1.388, 5.464], [10.044, 5.841, 6.764], [0.753, 3.08, 9.598], [5.454, 6.844, 2.668]], "Si": [[1.796, 4.329, 9.626], [3.836, 3.602, 7.3], [2.159, 8.553, 1.136], [6.022, 5.351, 2.198], [3.663, 6.251, 5.911], [1.501, 2.849, 5.335], [9.924, 1.541, 5.989], [5.688, 10.4, 0.647], [4.235, 4.65, 10.331], [8.161, 0.627, 9.637], [0.766, 6.964, 6.529], [5.653, 2.199, 8.994], [10.358, 6.543, 0.055], [9.49, 8.202, 4.506], [5.201, 10.293, 3.563], [4.674, 7.882, 10.015], [4.07, 7.459, 3.182], [3.375, 10.335, 9.31], [0.737, 1.624, 10.357], [9.444, 4.496, 5.998], [4.759, 8.891, 7.23]], "Sr": [[7.955, 8.326, 1.679], [7.947, 4.71, 9.3], [6.597, 3.121, 5.296], [1.175, 5.709, 3.192], [3.309, 2.468, 2.371]]}}, "structure_relaxed_by_dft": {"cubic_cell_side_angstrom": 10.402, "positions_angstrom": {"Mg": [[8.531, 5.328, 2.843], [1.331, 9.91, 7.625], [9.041, 8.294, 7.94], [0.613, 0.389, 3.009], [4.27, 0.976, 6.328], [7.504, 10.028, 5.466]], "N": [[3.267, 4.258, 8.729], [3.251, 8.825, 10.193], [0.109, 3.182, 6.293], [4.821, 0.805, 9.771], [3.395, 9.935, 7.622], [5.11, 2.5, 7.428]], "O": [[8.671, 8.5, 5.895], [9.987, 5.558, 1.303], [6.706, 9.875, 3.667], [7.257, 0.351, 0.661], [0.943, 5.642, 9.444], [1.859, 0.629, 9.537], [6.701, 4.564, 3.409], [0.594, 7.586, 4.991], [1.055, 1.776, 1.528], [8.065, 4.294, 6.829], [9.625, 1.055, 10.164], [9.675, 9.551, 3.614], [2.18, 6.19, 6.53], [5.74, 9.891, 6.433], [9.468, 4.672, 4.421], [10.27, 0.545, 7.192], [7.238, 5.722, 1.191], [5.349, 8.223, 8.566], [2.945, 7.334, 2.008], [8.864, 7.136, 3.504], [0.623, 8.138, 7.613], [7.289, 1.925, 9.062], [3.46, 6.405, 4.276], [0.869, 1.364, 4.84], [2.779, 2.646, 6.392], [4.789, 4.519, 1.574], [0.782, 7.814, 0.622], [4.217, 8.958, 3.722], [4.358, 4.828, 6.245], [9.087, 6.992, 9.58], [5.696, 8.723, 0.619], [8.111, 9.716, 8.799], [4.928, 0.461, 2.001], [4.593, 6.27, 10.129], [4.431, 7.567, 6.327], [4.603, 1.153, 4.402], [2.042, 3.683, 4.096], [5.515, 3.6, 9.855], [2.666, 4.326, 0.625], [1.901, 9.753, 2.056], [8.43, 1.4, 5.467], [10.026, 5.885, 6.77], [0.802, 3.03, 9.574], [5.487, 6.854, 2.702]], "Si": [[1.811, 4.295, 9.598], [3.838, 3.611, 7.273], [2.168, 8.526, 1.128], [6.032, 5.365, 2.198], [3.649, 6.249, 5.887], [1.494, 2.864, 5.34], [9.926, 1.55, 6.028], [5.665, 10.391, 0.641], [4.23, 4.637, 10.334], [8.143, 0.622, 9.65], [0.768, 6.983, 6.522], [5.647, 2.186, 8.977], [10.364, 6.506, 0.043], [9.498, 8.222, 4.51], [5.178, 10.29, 3.559], [4.682, 7.875, 9.995], [4.08, 7.453, 3.182], [3.357, 10.319, 9.297], [0.74, 1.606, 10.376], [9.449, 4.521, 6.03], [4.749, 8.901, 7.209]], "Sr": [[7.974, 8.403, 1.737], [7.939, 4.75, 9.323], [6.664, 3.149, 5.312], [1.126, 5.73, 3.213], [3.322, 2.508, 2.399]]}}, "run_times": ["a learned potential's quench at 7 K/ps in LAMMPS, 4 melts to a run, 4 runs (396 to 399 atoms): 3,921 to 5,937 s each on 4 vCPUs (AMD EPYC).", "a learned potential's quench of 6 small cells in LAMMPS (77 atoms): 370 s on 4 vCPUs (AMD EPYC).", "r²SCAN relaxation, 6 runs (75 to 82 atoms): 22 to 45 s each on 16 vCPUs (AMD EPYC, Intel Xeon).", "r²SCAN single point, 6 runs (75 to 82 atoms): 6 to 12 s each on 16 vCPUs (AMD EPYC, Intel Xeon).", "HSE06 single point, 6 runs (75 to 82 atoms): 16 to 22 s each on 16 vCPUs (AMD EPYC, Intel Xeon)."]}